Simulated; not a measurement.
{"property": "binding of a point defect to a dislocation", "host": "Pt", "host_structure": "fcc", "dislocation": "1/2⟨110⟩ edge dislocation", "burgers_vector": "1/2⟨110⟩, 2.77 Å long", "line": "⟨112⟩", "glide_plane": "{111}", "defect": "Ni in place of Pt", "series": ["Substitutes for Pt, and its vacancy, at the 1/2⟨110⟩ edge dislocation in Pt, by defect", "Ni in place of Pt at the dislocations of Pt, by dislocation", "Substitutional Ni at the 1/2⟨110⟩ edge dislocation in fcc elements, by host"], "definition": "The defect's energy in the perfect crystal less that at its best place found at the core, each over the same cell without it, so that a positive value means attraction. The defect is defined by the atoms added and removed, and may take any shape.", "cell": "A periodic cell of 744 atoms, 9.6 Å long along the line, has two straight dislocations of opposite sign. Each lies 25 Å from the nearest other, and the cell was strained to cancel its mean normal stresses across the line, which leaves shear stresses of up to 0.5 GPa. Like dislocations repeat every 43 Å on a glide plane, which makes a split or spread core narrower than a lone one. One dislocation takes the defect.", "method": "Plane-wave PAW DFT in our DFT code, at 0 K, with no vibrations or spin–orbit coupling. Every run has a cutoff of 330 eV (the middle of its fade, and below the program's default for many elements), with our DFT code's larger frozen core for Pt, and Gaussian smearing of 0.25 eV. PBEsol relaxed the structures, at its own lattice. The values in r²SCAN and RPBE are single points on those, scaled to each one's own volume. Each supercell's energy follows our DFT code's search for lower electronic states, magnetic ones included. The reference is a perfect supercell of 288 atoms with the same length along the line. Forces are under 0.02 eV/Å, with the atoms over 11 Å across the line from the defect held, on a 1×1×2 k-mesh that is shifted by a quarter step. Half-shifted meshes of 2×2×7 and 3×3×7 in the two cells, run from the same moments with no new search, change PBEsol's binding by +0.01 eV, which is added to each method's value. They also decide between places within 0.08 eV.", "search": "At the core the learned potential PET-OMat made 47 relaxations, from unlike sites and from random leaps. DFT relaxed 6 structures: the lowest of those and some sites picked for their strain or bonding. The perfect crystal was searched likewise, with 1 in DFT.", "known_errors": "This kind of calculation narrowly missed its check against measurements. r²SCAN gave 9 of 13 bindings within a factor of 1.5 (median error 18%), while H in Al, N in Fe, O in Ta and Ag in Al were 36 to 70% too weak. Differences between like cases had 13 of 16 signs right, but a median error of 53%, where 50% was allowed. That covers only the hosts Al, Fe, Ni, Cu, Ag, Ta and W. In a test with embedded-atom potentials, this cell bound a vacancy 16% more strongly in Al and 26% more strongly in Cu than a cell over twice as wide. In 5 DFT repeats, a line at least half as long again changed the binding by 0.015 eV (3%) on average. In 11 random cases, a search twice as wide and from another seed changed none by over 0.03 eV (3%). On nine bindings in Al, Cu, Mo and W, eight of them in smaller cells, r²SCAN in VASP differed by 0.012 eV (2%) on average, and by at most 0.035 eV (9%). On 27 in Al, Nb and Ta it differed by 0.029 eV (4%) on average, and most for Fe, whose moments differed too: by 0.12 eV (14%) in Ta, and by 0.23 eV in Nb, where our DFT code found no binding. In 58 tests of r²SCAN, PBEsol and RPBE on small cells, these settings gave forces within 0.5% of those at 600 eV with the default cores.", "doubts": ["Some of these results are doubtful; see the notes after them."], "binding_energy_eV": {"PBEsol": 0.12, "r²SCAN": 0.02, "RPBE": 0.06}, "agreement": "At least one is within 0.03 eV of zero, so the sign is unsure. They span 0.10 eV, or 150% of their mean size.", "by_place": {"about": "PBEsol's binding at each unlike place that it relaxed, on the relaxations' mesh, plus the finer meshes' change of the best place's binding. So the other rows can be 0.1 eV off.", "columns": ["x from the core's middle (Å)", "y", "the clean site's volume (% over the crystal's)", "nearest atoms", "binding (eV)"], "rows": [[-1.8, -1.0, -1.4, "11 Pt at 2.52–2.80 Å", 0.12], [0.8, -1.0, -1.1, "11 Pt at 2.52–2.89 Å", 0.12], [-3.1, -1.0, -1.6, "11 Pt at 2.53–2.79 Å", 0.11], [3.5, -1.0, -1.5, "11 Pt at 2.53–2.79 Å", 0.1], [7.8, -12.2, -0.1, "12 Pt at 2.72–2.75 Å", 0.0, "between the dislocations"], [-0.5, 1.3, 8.3, "12 Pt at 2.60–3.11 Å", -0.19]]}, "structures_in_PBEsol": {"about": "Of the main states. Atoms are given in Å from the guest, with z along the line, and at the core y normal to {111}. The crystal's nearest neighbours are 2.77 Å apart. A Löwdin charge depends on its basis, and suits only a comparison of the two places.", "clean_core": {"atoms_unlike_the_crystal's_by_common_neighbour_analysis_in_4.80_ang_of_line": {"hcp": 6, "other": 8}}, "at_the_core": {"ang_from_the_core's_middle": 2.0, "side": "the extra half-plane's (compressed)", "clean_site's_Voronoi_volume_percent_over_the_crystal's": -1.4, "nearest_atoms": "11 Pt at 2.52–2.80 Å", "ang_off_its_site": 0.04, "host_atoms_that_moved_over_0.3_bonds": 0, "Lowdin_charge_e": 0.36, "moment_added_to_the_cell_muB": 0.0, "atoms": ["Ni 0.00 0.00 0.00", "Pt 2.52 0.05 -0.03", "Pt -2.54 0.11 0.11", "Pt -0.36 2.27 1.23", "Pt -1.28 0.04 -2.30", "Pt 1.27 0.07 2.32", "Pt 1.27 -2.27 -0.73", "Pt -1.40 -2.23 -0.70", "Pt 1.29 0.04 -2.42", "Pt -1.31 0.03 2.45", "Pt 1.21 2.30 -1.04", "Pt -0.06 -2.26 1.66", "Pt -1.92 2.39 -1.24", "Pt 2.62 -2.29 1.67", "Pt 2.80 2.33 1.33", "Pt -0.07 -2.29 -3.13", "Pt -2.76 -2.21 1.70"]}, "in_the_perfect_crystal": {"nearest_atoms": "12 Pt at 2.73 Å", "ang_off_its_site": 0.0, "host_atoms_that_moved_over_0.3_bonds": 0, "Lowdin_charge_e": 0.39, "moment_added_to_the_cell_muB": 1.4, "guest's_Hirshfeld_moment_muB": 0.58, "atoms": ["Ni 0.00 0.00 0.00", "Pt 0.00 -2.23 1.57", "Pt -2.73 0.00 0.00", "Pt 2.73 0.00 0.00", "Pt 0.00 2.23 -1.57", "Pt -1.36 -2.23 -0.79", "Pt 1.36 2.23 0.79", "Pt 1.36 -2.23 -0.79", "Pt -1.36 2.23 0.79", "Pt -1.36 0.00 2.37", "Pt 1.36 0.00 -2.37", "Pt 1.36 0.00 2.37", "Pt -1.36 0.00 -2.37", "Pt -2.77 -2.26 1.60", "Pt 2.77 -2.26 1.60", "Pt 2.77 2.26 -1.60", "Pt -2.77 2.26 -1.60", "Pt 0.00 2.26 3.21", "Pt 0.00 -2.26 -3.21"]}}, "notes_on_the_results": {"doubts": ["The defect's moment at the core is 2.7 μB in r²SCAN, but its structure was relaxed with 0.0.", "The defect's moment in the perfect crystal is 4.9 μB in r²SCAN, but its structure was relaxed with 1.4."]}, "run_times": ["PBEsol relaxation of the host alone in the dipole's cell, with a search for lower electronic states, in our DFT code (744 atoms): 290 s on one H100.", "a search of a defect's sites and shapes, with the learned potential PET-OMat, 2 runs (288 to 744 atoms): 104 to 170 s each on 16 vCPUs (AMD EPYC 9755).", "PBEsol relaxation of the defect in the dipole's cell, with a search for lower electronic states, in our DFT code, 6 runs (744 atoms): 281 to 466 s each on one H100.", "PBEsol single point of the host alone in the dipole's cell, on a finer mesh, in our DFT code (744 atoms): 273 s on one H100.", "PBEsol single point of the defect in the dipole's cell, on a finer mesh, in our DFT code, 3 runs (744 atoms): 173 to 181 s each on one H100.", "r²SCAN single point of the defect in the dipole's cell, with a search for lower electronic states, in our DFT code (744 atoms): 458 s on one H100.", "r²SCAN single point of the host alone in the dipole's cell, with a search for lower electronic states, in our DFT code (744 atoms): 395 s on one H100.", "RPBE single point of the defect in the dipole's cell, with a search for lower electronic states, in our DFT code (744 atoms): 245 s on one H100.", "RPBE single point of the host alone in the dipole's cell, with a search for lower electronic states, in our DFT code (744 atoms): 213 s on one H100.", "PBEsol relaxation of the host alone in the perfect supercell, with a search for lower electronic states, in our DFT code (288 atoms): 32 s on one H100.", "PBEsol relaxation of the defect in the perfect supercell, with a search for lower electronic states, in our DFT code (288 atoms): 50 s on one H100.", "PBEsol single point of the host alone in the perfect supercell, on a finer mesh, in our DFT code (288 atoms): 36 s on one H100.", "PBEsol single point of the defect in the perfect supercell, on a finer mesh, in our DFT code (288 atoms): 72 s on one H100.", "r²SCAN single point of the defect in the perfect supercell, with a search for lower electronic states, in our DFT code (288 atoms): 115 s on one H100.", "r²SCAN single point of the host alone in the perfect supercell, with a search for lower electronic states, in our DFT code (288 atoms): 52 s on one H100.", "RPBE single point of the defect in the perfect supercell, with a search for lower electronic states, in our DFT code (288 atoms): 28 s on one H100.", "RPBE single point of the host alone in the perfect supercell, with a search for lower electronic states, in our DFT code (288 atoms): 32 s on one H100."]}